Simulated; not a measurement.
{"formula": "BaPt2B", "space_group": "Ima2", "property": "plasma frequency and Fermi velocity", "method": {"name": "r²SCAN", "program": "The DFT code and BoltzTraP2 26.3.1", "known_error": "In our tests on 28 metals, its plasma frequencies missed the measured ones by 13% in the median and were mostly too high, most of all in the magnets Fe and FeSn, at 1.7 and 2.6 times the measured."}, "notes": ["BoltzTraP2 interpolated the bands from 195 irreducible k-points. The sums over the Fermi surface are at 300 K, without spin–orbit coupling. The plasma frequency is Drude's, unscreened. All electrons are taken to have one mean free path λ, which isn't calculated. Correlations that make electrons heavier are left out."], "values": {"plasma_frequency_eV": 3.16, "rms_fermi_velocity_1e5_m_per_s": 4.22, "resistivity_times_mean_free_path_1e-16_ohm_m2": 21.6, "lowest_plasma_frequency_eV": 2.46, "highest_plasma_frequency_eV": 3.77, "resistivity_times_mean_free_path_along_best_axis_1e-16_ohm_m2": 15.9, "resistivity_times_mean_free_path_along_worst_axis_1e-16_ohm_m2": 33.2}, "structure": {"cell": {"a": 5.451, "b": 10.854, "c": 5.679}, "sites": [["Ba", "4b", 0.25, 0.1298, 0], ["Pt", "4a", 0, 0, 0.4927], ["Pt", "4b", 0.25, 0.7143, 0.8055], ["B", "4b", 0.25, 0.6217, 0.1361]], "relaxed_in": "r²SCAN", "starting_structure": "a guess, made by putting other elements into another crystal's structure, and relaxing or resizing it with learned potentials"}, "ground_state": {"method": "r²SCAN", "program": "dft", "energy_above_hull_meV_per_atom": 0, "magnetic_order": "none"}, "notes_on_the_results": {"notes": ["The plasma frequency is 3.77 eV along b, 3.10 along a and 2.46 along c, with a root mean square of 3.16. On their own k-mesh, these sums have 0.45 states per eV and atom at the Fermi level.", "The resistivity times λ is 15.9 × 10⁻¹⁶ Ω m² along b, 21.8 along a and 33.2 along c, with a harmonic mean of 21.6."]}, "run_times": {"this_property": ["r²SCAN single point with band energies (8 atoms, 245 k-points, bands at 77 k-points): 27 s on 4 vCPUs (AMD EPYC).", "r²SCAN single point with band energies, 2 runs (8 atoms, 245 k-points): 19 s (bands at 195 k-points) and 22 s (bands at 320 k-points) on 16 vCPUs (AMD EPYC).", "BoltzTraP2, band interpolation and Boltzmann transport, 2 runs (8 atoms, 5 bands): 3 s (77 irreducible k-points) and 3 s (195 irreducible k-points) on 4 vCPUs (Intel Xeon).", "Together these used 13 vCPU-minutes."]}}